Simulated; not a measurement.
{"formula": "Cs2CePd3S6", "space_group": "Fmmm", "property": "Bader charges", "method": {"name": "r²SCAN+rVV10, with Bader's analysis of the density", "program": "our DFT code", "known_error": "In our tests on over 100 crystals, our DFT code's and VASP's mean charges of an element differed by 0.01 e in the median, and by about 0.3 e at most, in perchlorates, where our DFT code's match a calculation with all the electrons."}, "notes": ["A Bader charge is not an oxidation state: in a salt it's usually smaller, and in an alloy it also counts how the atoms share the space.", "Our own script averages the atoms' charges, and gives any maximum of the density on a bond between two like atoms of a non-metal or metalloid to those atoms.", "The remaining notes are on the crystal's structure and ground state.", "r²SCAN leaves the 4f electron of trivalent Ce at the Fermi level, which can make an insulator a metal. A partly filled 4f shell has several states in r²SCAN, and a calculation can end in one that is up to 0.1 eV per atom above the lowest."], "caution": "The crystal's structure or ground state is in some doubt; see the notes after the results.", "values": {"mean_charges_e": {"Cs": 0.83, "Ce": 1.9, "Pd": 0.29, "S": -0.74}, "mean_basin_volumes_Å3": {"Cs": 36.6, "Ce": 18.2, "Pd": 19.8, "S": 27.2}}, "structure": {"cell": {"a": 9.818, "b": 15.003, "c": 17.096}, "sites": [["Cs", "8f", 0.25, 0.25, 0.25], ["Cs", "8h", 0, 0.2049, 0], ["Ce", "8i", 0, 0, 0.3319], ["Pd", "8g", 0.3236, 0, 0], ["Pd", "16n", 0.1609, 0, 0.1561], ["S", "16m", 0, 0.1053, 0.1981], ["S", "32p", 0.1932, 0.107, 0.4007]], "relaxed_in": "r²SCAN+rVV10", "starting_structure": "a guess, made by putting other elements into another crystal's structure, and relaxing or resizing it with learned potentials"}, "ground_state": {"method": "r²SCAN+rVV10", "program": "our DFT code", "energy_above_hull_meV_per_atom": 0, "magnetic_order": "none"}, "notes_on_the_results": {"notes": ["The remaining notes are on the crystal's structure and ground state.", "At its size, the gap in r²SCAN+rVV10 is typically 20 to 40% too narrow, by our tests, and can be under half the real one.", "Its Ce comes out tetravalent, with no moment, which is doubtful in a compound without N, O, F or Cl: in our tests Ce was trivalent in all 30 such compounds that had a gap and a measured structure, though most of their formulas ask for that. So the real crystal, if it exists, may have moments on Ce, and then a narrower gap or none, whatever the method's usual error."]}, "run_times": {"this_property": ["Our DFT code, r²SCAN+rVV10 single point with Bader charges (24 atoms, 72 k-points): 53 s on 16 vCPUs (Intel Xeon)."]}}